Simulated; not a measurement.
{"material": "Fm-3m Ir(111) on P4₂/nmc HfO₂(101)", "family": "metals on semiconductors and insulators", "design": {"substrate": "HfO2 P4_2/nmc", "film": "Ir", "fit": 1}, "method": "One abrupt interface between two stoichiometric slabs in vacuum, at 0 K, with the film strained to the substrate. Indices are on the axes of each space group's standard setting. Each crystal was relaxed beforehand in r²SCAN+rVV10 in VASP. The learned potential PET-MAD ranked its faces and endings, and with D3 chose the arrangement, and but for magnetic metals and some other magnets set the film's thinning and inner displacements and each slab's far face, which DFT holds as they are. r²SCAN+rVV10 in our DFT code (PAW, 480 eV, dipole correction) relaxed up to 6 Å on each side of the interface, and the same atoms of each slab alone, for up to three pairs of endings. The values are those of the pair with the highest work of separation less the cost of its two cuts, which is the potential's less what the bare slabs gain in DFT. Band edges are those of the unstrained bulk crystals in HSE06, plus any spin–orbit shift from r²SCAN in VASP, lined up by the atoms' potentials in each slab's middle, and followed to the interface along any field there.", "check_against_measurements": {"summary": "The barriers were compared with published measurements on 249 pairs, whatever face was measured and with a pair's two barriers related by its measured gap, and were 0.45 eV off for electrons and 0.53 for holes (root mean square), with the largest misses on wide gaps. Their differences between two substrates under one metal beat predicting none, though for electrons only narrowly without the gaps of over 5 eV, but those between two metals on one substrate didn't: they were 0.44 eV off against 0.38, though 70% of those measured at 0.2 eV or more had the right sign. The works were compared with those of 62 pairs, mostly from liquid drops on ceramics or glass and then raised by 28% (the median by which the solid metals' calculated surface energies exceed their liquids' measured surface tensions), and were 0.76 J/m² too high on average, most of all on nitrides, SiC and diamond, and their differences were worse than predicting none (1.04 against 0.54 J/m²). The dipole is unchecked. Where two metals' barriers were calculated to differ by 0.65 eV or more, the measured difference was typically a third of that, so a ranking of metals is the calculation's, and may not hold in real contacts. The 25 electron barriers that were calculated at 0.6 eV or less, with 1.5 eV or more for holes, were 0.5 eV too low on average. About a fifth of the library was added after this comparison: most of its magnets, ordered alloys and semimetals, every crystal of over 24 atoms, and those with Pr, Nd or a noble gas. Eleven electron barriers with those metals, seven of them Cr's, were then 0.77 eV off, or 0.43 without Cr on BN, which was 2.2 eV too low. Three more were stopped unfinished.", "properties": {"electron barrier": {"bar": "missed, with an error in a change of substrate of 0.63 eV, against a bar of 0.40 and 1.31 for predicting no change", "least_change_taken_as_resolved": "0.65 eV"}, "hole barrier": {"bar": "missed, with an error in a change of substrate of 0.80 eV, against a bar of 0.40 and 1.71 for predicting no change", "least_change_taken_as_resolved": "0.8 eV"}}, "failed": {"a barrier's change between two metals on one substrate": "an error of 0.44 eV, against a bar of 0.40 and 0.38 for predicting no change", "work of separation": "an error in a change of 1.04 J/m², against a bar of 0.45 and 0.54 for predicting no change"}}, "known_limit": "Against measurements of liquid metals on crystals with a gap, this method's works of separation did worse than predicting no change. They are those of ideal, clean faces, and can be many times the measured ones, above all on diamond, SiC and nitrides.", "warnings": ["Nothing tests how far the two crystals would react in time, or whether this interface could be grown. Other faces, endings or oxygen contents can give very different values."], "substrate": {"formula": "HfO2", "space_group": "P4_2/nmc", "lattice_lengths_A": [3.564, 3.564, 5.152], "face": "(101)", "cells_in_the_ending": 1, "outer_planes_before_relaxing": "O₂, Hf₂ at 0.9 Å, O₂ at 1.6 Å, O₂ at 3.1 Å", "on_the_relaxed_bare_face": "each element's outermost atom lies at a depth of 0.0 Å for O and 0.8 Å for Hf", "hse06_gap_eV": 6.3, "r2scan_rvv10_gap_without_spin_orbit_coupling_eV": 5.16, "spin_orbit_coupling_included": true, "bare_ionisation_energy_eV": 8.32, "bare_electron_affinity_eV": 2.02}, "film": {"formula": "Ir", "space_group": "Fm-3m", "lattice_lengths_A": [3.833, 3.833, 3.833], "face": "(111)", "cells_in_the_ending": 1, "outer_planes_before_relaxing": "Ir, Ir at 2.2 Å", "note": "The lattice lengths are the unstrained crystal's, and the bare levels the strained film's.", "bare_work_function_eV": 5.62}, "fit": "7 cells of Ir(111) on 2 of HfO₂(101), with [12-3] along [010], in 44.7 Å² and 126 atoms; the film is strained by +0.9% and −0.6% in the plane and +0.1% along its normal", "values": {"electron_barrier_eV": 3.08, "hole_barrier_eV": 3.23, "work_of_separation_J_per_m2": 1.55, "shortest_distance_across_A": 2.09, "interface_dipole_eV": 0.52}, "standard_errors": {}, "definitions": {"electron_barrier_eV": "The substrate's conduction edge less the Fermi level.", "hole_barrier_eV": "The Fermi level less the substrate's valence edge.", "work_of_separation_J_per_m2": "The energy to part the interface into two relaxed slabs, with the film still strained.", "shortest_distance_across_A": "The shortest distance between an atom of the substrate and one of the film.", "interface_dipole_eV": "How far joining raises the film's levels against the substrate's, from where a common vacuum level puts them."}, "search": ["the learned potential PET-MAD, with D3's dispersion, relaxed 32 placings, and has a work of separation of 1.53 J/m² for this one", "HfO₂ ends, before relaxing and in one cell of its face, in O₂, Hf₂ at 0.9 Å, O₂ at 1.6 Å, O₂ at 3.1 Å"], "other_endings": [], "bonding": "shortest distance across 2.09 Å (Ir–O, the film's atom first); contacts within 1.17 times their covalent radii and 0.7 Å of both atoms' shortest: Ir–O 6.7 per nm² at 2.09–2.17 Å, Ir–Hf 9.0 per nm² at 2.69–3.36 Å", "structure": {"cell_A": [[-7.128, 0.0, 0.0], [-3.564, -6.265, 0.0], [0.0, 0.0, 46.08]], "symbols": "O O Hf Hf O O O O Hf Hf O O O O Hf Hf O O O O Hf Hf O O O O Hf Hf O O O O Hf Hf O O O O Hf Hf O O O O Hf Hf O O O O Hf Hf O O O O Hf Hf O O O O Hf Hf O O O O Hf Hf O O O O Hf Hf O O O O Hf Hf O O Ir Ir Ir Ir Ir Ir Ir Ir Ir Ir Ir Ir Ir Ir Ir Ir Ir Ir Ir Ir Ir Ir Ir Ir Ir Ir Ir Ir Ir Ir Ir Ir Ir Ir Ir Ir Ir Ir Ir Ir Ir Ir", "substrate_atoms": 84, "positions_from_the_learned_potential_A": [[-5.36, -0.58, 6.81], [-7.13, -4.03, 7.02], [-7.12, -1.74, 7.74], [-5.35, -4.96, 7.65], [-5.34, -2.62, 8.33], [-7.13, -6.15, 8.57], [-5.35, -4.76, 9.72], [-7.13, -2.0, 9.98], [-7.13, -5.99, 10.62], [-5.35, -2.88, 10.57], [-5.35, -0.59, 11.2], [-7.13, -4.12, 11.47], [-5.35, -2.7, 12.66], [-7.13, -6.24, 12.94], [-7.13, -3.96, 13.53], [-5.35, -0.83, 13.53], [-5.35, -4.82, 14.12], [-7.13, -2.1, 14.41], [-5.35, -0.67, 15.59], [-7.13, -4.22, 15.87], [-7.13, -1.94, 16.46], [-5.35, -5.07, 16.46], [-5.35, -2.79, 17.06], [-7.13, -0.07, 17.34], [-5.35, -4.91, 18.52], [-7.13, -2.19, 18.81], [-7.13, -6.17, 19.4], [-5.35, -3.04, 19.4], [-5.35, -0.76, 19.99], [-7.13, -4.31, 20.27], [-5.34, -2.88, 21.44], [-7.18, -0.15, 21.77], [-7.15, -4.16, 22.31], [-5.35, -0.98, 22.37], [-5.36, -4.92, 23.1], [-7.02, -2.28, 23.23], [-5.29, -0.76, 24.52], [-7.31, -4.39, 24.74], [-7.17, -2.16, 25.24], [-5.36, -5.23, 25.21], [-5.35, -3.08, 25.67], [-7.3, -0.32, 26.19], [-1.8, -0.58, 6.81], [-3.56, -4.03, 7.02], [-3.55, -1.74, 7.74], [-8.92, -4.96, 7.65], [-1.78, -2.62, 8.33], [-3.57, -6.15, 8.57], [-8.91, -4.76, 9.72], [-3.56, -2.0, 9.98], [-3.56, -5.99, 10.62], [-1.78, -2.88, 10.57], [-1.78, -0.59, 11.2], [-3.56, -4.12, 11.47], [-1.78, -2.7, 12.66], [-3.56, -6.24, 12.94], [-3.56, -3.96, 13.53], [-1.78, -0.83, 13.53], [-8.91, -4.82, 14.12], [-3.56, -2.1, 14.41], [-1.78, -0.67, 15.59], [-3.56, -4.22, 15.87], [-3.56, -1.94, 16.46], [-8.91, -5.07, 16.46], [-1.78, -2.79, 17.06], [-3.56, -0.07, 17.34], [-8.91, -4.91, 18.52], [-3.56, -2.19, 18.81], [-3.56, -6.17, 19.4], [-1.78, -3.04, 19.4], [-1.78, -0.76, 19.99], [-3.56, -4.31, 20.27], [-1.78, -2.88, 21.49], [-3.52, -0.16, 21.76], [-3.56, -4.17, 22.32], [-1.79, -1.04, 22.3], [-8.92, -5.07, 22.7], [-3.65, -2.29, 23.23], [-1.77, -0.93, 24.33], [-3.42, -4.44, 24.73], [-3.59, -2.09, 25.24], [-8.94, -5.28, 25.6], [-1.85, -2.87, 26.09], [-3.28, -0.19, 26.19], [-2.81, -4.14, 39.27], [-3.31, -5.63, 37.11], [-4.32, -4.43, 34.91], [-2.79, -4.13, 32.66], [-3.3, -5.62, 30.5], [-4.32, -4.42, 28.34], [-5.86, -0.56, 39.27], [-6.37, -2.05, 37.11], [-7.38, -0.85, 34.91], [-5.85, -0.55, 32.66], [-6.37, -2.03, 30.48], [-7.34, -0.82, 28.23], [-7.39, -5.03, 39.27], [-4.33, -0.26, 37.11], [-8.91, -5.33, 34.91], [-7.37, -5.03, 32.66], [-4.31, -0.26, 30.49], [-8.9, -5.31, 28.33], [-3.32, -1.45, 39.27], [-3.82, -2.94, 37.11], [-4.83, -1.75, 34.91], [-3.29, -1.45, 32.67], [-3.78, -2.93, 30.48], [-4.83, -1.74, 28.36], [-4.84, -5.93, 39.27], [-1.78, -1.15, 37.11], [-6.36, -6.22, 34.91], [-4.84, -5.92, 32.67], [-1.77, -1.15, 30.39], [-6.39, -6.2, 28.22], [-7.9, -2.35, 39.27], [-8.4, -3.84, 37.11], [-2.29, -2.64, 34.91], [-7.88, -2.33, 32.67], [-8.38, -3.82, 30.5], [-2.28, -2.67, 28.21], [-5.35, -3.24, 39.27], [-5.86, -4.73, 37.11], [-6.87, -3.54, 34.91], [-5.33, -3.24, 32.69], [-5.84, -4.75, 30.48], [-6.85, -3.53, 28.35]], "relaxed_positions_A": [[-5.36, -0.58, 6.81], [-7.13, -4.03, 7.02], [-7.12, -1.74, 7.74], [-5.35, -4.96, 7.65], [-5.34, -2.62, 8.33], [-7.13, -6.15, 8.57], [-5.35, -4.76, 9.72], [-7.13, -2.0, 9.98], [-7.13, -5.99, 10.62], [-5.35, -2.88, 10.57], [-5.35, -0.59, 11.2], [-7.13, -4.12, 11.47], [-5.35, -2.7, 12.66], [-7.13, -6.24, 12.94], [-7.13, -3.96, 13.53], [-5.35, -0.83, 13.53], [-5.35, -4.82, 14.12], [-7.13, -2.1, 14.41], [-5.35, -0.67, 15.59], [-7.13, -4.22, 15.87], [-7.13, -1.94, 16.46], [-5.35, -5.07, 16.46], [-5.35, -2.79, 17.06], [-7.13, -0.07, 17.34], [-5.35, -4.91, 18.52], [-7.13, -2.19, 18.81], [-7.13, -6.17, 19.4], [-5.35, -3.04, 19.4], [-5.35, -0.76, 19.99], [-7.13, -4.31, 20.27], [-5.34, -2.88, 21.44], [-7.18, -0.17, 21.75], [-7.15, -4.15, 22.32], [-5.34, -0.98, 22.38], [-5.37, -4.95, 23.06], [-7.03, -2.27, 23.23], [-5.27, -0.74, 24.52], [-7.32, -4.4, 24.7], [-7.18, -2.18, 25.25], [-5.35, -5.22, 25.21], [-5.35, -3.08, 25.58], [-7.3, -0.33, 26.18], [-1.8, -0.58, 6.81], [-3.56, -4.03, 7.02], [-3.55, -1.74, 7.74], [-8.92, -4.96, 7.65], [-1.78, -2.62, 8.33], [-3.57, -6.15, 8.57], [-8.91, -4.76, 9.72], [-3.56, -2.0, 9.98], [-3.56, -5.99, 10.62], [-1.78, -2.88, 10.57], [-1.78, -0.59, 11.2], [-3.56, -4.12, 11.47], [-1.78, -2.7, 12.66], [-3.56, -6.24, 12.94], [-3.56, -3.96, 13.53], [-1.78, -0.83, 13.53], [-8.91, -4.82, 14.12], [-3.56, -2.1, 14.41], [-1.78, -0.67, 15.59], [-3.56, -4.22, 15.87], [-3.56, -1.94, 16.46], [-8.91, -5.07, 16.46], [-1.78, -2.79, 17.06], [-3.56, -0.07, 17.34], [-8.91, -4.91, 18.52], [-3.56, -2.19, 18.81], [-3.56, -6.17, 19.4], [-1.78, -3.04, 19.4], [-1.78, -0.76, 19.99], [-3.56, -4.31, 20.27], [-1.77, -2.87, 21.48], [-3.52, -0.17, 21.74], [-3.56, -4.17, 22.34], [-1.79, -1.03, 22.31], [-8.91, -5.07, 22.67], [-3.64, -2.29, 23.23], [-1.78, -0.93, 24.33], [-3.42, -4.48, 24.67], [-3.6, -2.06, 25.24], [-8.94, -5.26, 25.62], [-1.87, -2.9, 26.07], [-3.26, -0.17, 26.19], [-2.81, -4.14, 39.23], [-3.32, -5.63, 37.07], [-4.33, -4.44, 34.87], [-2.8, -4.14, 32.65], [-3.31, -5.63, 30.47], [-4.32, -4.42, 28.3], [-5.87, -0.56, 39.23], [-6.37, -2.05, 37.07], [-7.39, -0.86, 34.87], [-5.86, -0.57, 32.65], [-6.37, -2.03, 30.44], [-7.34, -0.82, 28.21], [-7.39, -5.04, 39.23], [-4.33, -0.26, 37.07], [-8.91, -5.33, 34.87], [-7.38, -5.04, 32.65], [-4.31, -0.27, 30.47], [-8.9, -5.31, 28.31], [-3.32, -1.46, 39.23], [-3.83, -2.95, 37.07], [-4.84, -1.75, 34.87], [-3.3, -1.46, 32.65], [-3.79, -2.93, 30.44], [-4.83, -1.75, 28.31], [-4.85, -5.93, 39.23], [-1.79, -1.16, 37.07], [-6.37, -6.23, 34.87], [-4.84, -5.94, 32.65], [-1.77, -1.15, 30.37], [-6.39, -6.2, 28.21], [-7.9, -2.35, 39.23], [-8.41, -3.84, 37.07], [-2.29, -2.65, 34.87], [-7.89, -2.35, 32.65], [-8.39, -3.83, 30.47], [-2.28, -2.67, 28.19], [-5.36, -3.25, 39.23], [-5.86, -4.74, 37.07], [-6.88, -3.54, 34.87], [-5.34, -3.25, 32.66], [-5.85, -4.75, 30.44], [-6.85, -3.54, 28.3]], "largest_force_eV_per_A": 0.036}, "run_times": ["structure search with the learned potential PET-MAD and D3 (126 atoms): 243 s on 16 vCPUs (AMD EPYC).", "r²SCAN+rVV10 potentials and edges of a bulk crystal in our DFT code (6 atoms): 4 s on 16 vCPUs (AMD EPYC).", "HSE06 band edges of a bulk crystal in our DFT code (6 atoms): 7 s on 16 vCPUs (AMD EPYC).", "r²SCAN+rVV10 relaxation of a slab in our DFT code, 3 runs (42 to 126 atoms): 87 to 1,094 s each on 16 vCPUs (AMD EPYC).", "r²SCAN+rVV10 single point of a slab in our DFT code (126 atoms): 216 s on 60 vCPUs (AMD EPYC).", "r²SCAN+rVV10 single point of a slab in our DFT code, 2 runs (42 to 84 atoms): 58 to 103 s each on 16 vCPUs (AMD EPYC)."]}